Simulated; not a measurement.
{"property": "local vibrational modes of a defect", "host": "β-Si₃N₄", "formula": "Si3N4", "defect": "a vacancy of N paired with an interstitial H", "symbol": "v_N–H_i", "charge": "-2", "space_group_of_the_host": "P6_3/m", "series": ["Local modes of an interstitial H paired with another defect, in β-Si₃N₄", "Local modes of v_N–H_i in β-Si₃N₄, by charge", "Local modes of v_N–H_i(-2) across hosts"], "method": "Every value is calculated by DFT, and not measured, in the plane-wave PAW program VASP 6.6.1, and is in the meta-GGA r²SCAN unless it's under another method's name. The cell has 84 sites, on the lattice of r²SCAN in our DFT code, with one mean-value k-point, a cutoff of 500 eV and the PAW files H_GW, N_GW_new and Si. Its charge has a uniform background, and its forces no correction for that. Each run began with a rough one in PBEsol, from neutral atoms, whose mismatch in charge can set off a BRMIX warning there. The form and spin that it starts from were the lowest at this charge in HSE06, in a search of many sites, shapes and spins in our DFT code, on an earlier build, in which this charge is stable for some Fermi levels. That leaves out states whose carrier spreads into the host's bands. Such a search misses a lower form in about 4% of cases. r²SCAN relaxed that start, and moved the light atom (H#1) by ±0.02 Å along three axes. The other force constants began as the perfect supercell's in r²SCAN, with guessed springs for new bonds. Those that a local mode needs were then calculated, by further moves along it, until at least 95% of it lay along calculated moves. That analysis is by our own code. To compare methods, the screened hybrid HSE06 and the GGAs PBEsol and RPBE were each set to relax the defect in that cell, and to move it there along the highest of those modes, up to three (only the highest of a degenerate set), allowing for a small change in their shape. All keep that one lattice. Each method's own would change its values. A stretch's anharmonic levels solve Schrödinger's equation on r²SCAN's curve along that mode alone. That leaves out its coupling to bends, rotation and the neighbours' own motion, which matters most for H between two atoms or in a strong hydrogen bond. There is no dispersion term, spin–orbit coupling, temperature or zero-point expansion of the lattice.", "lab_check": "For modes of H, r²SCAN passed a check against 43 measured lines, mostly stretches, in Si, Ge, III–V and II–VI compounds and oxides. Taking the anharmonic fundamental where one is given, it was 3.3% off on average and 12% at worst, and its changes between defects in one host were 15% off, with the right sign in all 61 that were over 3%. Ten of those stretches have only a harmonic value, which was 5% too high on average. With the same anharmonic shifts, HSE06 was about 4% off (mostly too high), PBEsol 6% (mostly too low) and RPBE 3%. Over both H and heavier atoms, 45 isotope shifts were 4.6% off. Most of the measured lines were read in abstracts, reviews and tables, and no mode in a gap of the host's bands was among them.", "known_error": "In 95 defects in oxides, nitrides and other crystals with wide gaps, a cell of about twice this size changed local modes by 0.5% on average and 2.6% at most, but for one that relaxed otherwise. A 2×2×2 k-mesh changed those of about 120 defects by 0.2% on average and 3% at most. Harder PAW files at 950 eV changed 115 defects' modes by 0.5% on average and 7% at most. Moving every atom changed three defects' by at most 0.2%. A mode near a band's edge can count as local in one cell and not in another, and one can be missed if it's weakly localised, above all in a gap, or if it lies mostly on a displaced neighbour. Under 1,000 cm⁻¹ HSE06's values, which come from its forces, are now and then rough. ", "definitions": "A local mode here lies outside the perfect crystal's phonon bands (over 1% above their top, or in a gap and 2.5% clear of them), and has at least 30% of its kinetic energy on the light atoms and their neighbours. The defect's other atoms may have modes of their own, which are given apart, and only where they were calculated and lie over 2% above the bands. The point group is that of the atoms within about 3 Å of the defect, to 0.05 Å. Modes that it makes degenerate are given as one, at their mean, since the cell's shape and its k-points can split them, and can lower the point group too. Wavenumbers are harmonic unless they're called anharmonic, and are for each element's commonest isotope. Whether a mode shows in infrared absorption or Raman scattering isn't calculated. A light atom's force constants and own wavenumbers are with every other atom held, along its three principal axes, and aren't lines of a spectrum. Its quartiles are those of the wavenumbers among which its kinetic energy along that axis is shared once all atoms move. Inside the host's bands these are rough, since they rest mostly on the perfect crystal's force constants, and are no sharp lines. A small v is a vacancy.", "structure_in_r²SCAN": {"shape": "One H lies between the sites, with 1 Si at 1.54 Å. A 3-fold site of N is empty, 1.75 Å from the H. Of the host's other atoms, these have drawn together: Si–Si from 3.05 to 2.41 Å and Si–Si from 3.05 to 2.41 Å.", "point_group": "Cs", "atoms_Å": {"H#1": "0.000 0.000 0.000", "Si#2": "-0.011 -1.538 0.004"}, "largest_force_left_eV/Å": 0.006}, "electrons_in_r²SCAN": {"net_spin_μB": 0, "least_gap_within_one_spin_at_the_k_point_eV": 2.96, "energies_of_other_net_spins_above_it_unrelaxed_eV": {"2 μB": 2.43}}, "top_of_the_host's_phonon_bands_in_r²SCAN": "1121 cm⁻¹, from the force constants of a perfect cell of 168 sites. Those lack the long-range field of the longest longitudinal optical waves, which may lie higher, or in a gap. Without that field a gap among the optical bands can also close, and a mode in it then isn't listed.", "local_modes": [{"r²SCAN_wavenumber_cm⁻¹": 1885, "degeneracy": 1, "lies": "68% above the host's phonon bands", "motion": "It mainly stretches Si#2–H#1.", "shares_of_its_kinetic_energy": {"H#1": 0.97, "Si#2": 0.02}, "moves_for_a_longest_of_1": {"H#1": "0.01 1.00 0.00"}, "changes_of_bonds_with_those_moves": {"H#1–Si#2": 1.03}, "direction_of_H#1's_move": "90° from the c axis", "isotopes_in_r²SCAN": [{"change": "D in place of H at H#1", "wavenumber_cm⁻¹": 1353, "shift_cm⁻¹": -532.5, "ratio_of_H's_to_D's": 1.394}, {"change": "³⁰Si in place of ²⁸Si at Si#2", "wavenumber_cm⁻¹": 1884, "shift_cm⁻¹": -1.5}], "anharmonic_in_r²SCAN": {"fundamental_cm⁻¹": 1819, "change_from_the_harmonic_%": -3.5, "first_overtone_cm⁻¹": 3576, "fundamental_with_D_cm⁻¹": 1318, "ratio_of_H's_to_D's": 1.38, "change_in_Si#2–H#1_in_Å_and_energy_in_eV": ["-0.344 1.362", "-0.172 0.251", "0.000 0.000", "0.172 0.147", "0.344 0.469", "0.517 0.865"]}, "by_method_cm⁻¹": {"r²SCAN": 1885, "HSE06": 1888, "PBEsol": 1775, "RPBE": 1848}, "methods'_range_as_%_of_their_mean": 6.1}], "light_atoms_in_r²SCAN": [{"atom": "H#1", "neighbours_Å": {"Si#2": 1.538}, "principal_axes": [{"axis": "-0.01 -1.00 0.00", "force_constant_eV/Å²": 12.8, "own_wavenumber_cm⁻¹": 1860, "quartiles_cm⁻¹": [1890, 1890, 1890]}, {"axis": "1.00 -0.01 0.04", "force_constant_eV/Å²": 3.97, "own_wavenumber_cm⁻¹": 1035, "quartiles_cm⁻¹": [1010, 1060, 1120]}, {"axis": "-0.04 0.00 1.00", "force_constant_eV/Å²": 2.86, "own_wavenumber_cm⁻¹": 879, "quartiles_cm⁻¹": [860, 900, 920]}], "harmonic_zero_point_energy_saved_by_D_meV": 68}], "bonds_by_method_Å": {"H#1–Si#2": {"r²SCAN": 1.538, "HSE06": 1.538, "PBEsol": 1.565, "RPBE": 1.548}}, "host_crystal": {"primitive_cell_Å": ["0.0000 0.0000 -2.9061", "3.8027 -6.5865 0.0000", "-7.6055 0.0000 0.0000"], "supercell_matrices": {"84 sites": [[2, 1, 0], [2, -1, -1], [-2, 0, -1]]}}, "run_times": ["r²SCAN relaxation, force constants and local modes, in VASP, in the small cell (84 atoms): 2,129 s on 16 vCPUs (AMD EPYC).", "HSE06 relaxation and displacements, in VASP, in the small cell (84 atoms): 805 s on 16 vCPUs (Intel Xeon).", "PBEsol relaxation and displacements, in VASP, in the small cell (84 atoms): 151 s on 16 vCPUs (Intel Xeon).", "RPBE relaxation and displacements, in VASP, in the small cell (84 atoms): 327 s on 16 vCPUs (AMD EPYC).", "r²SCAN single point at another spin, in VASP, in the small cell (84 atoms): 90 s on 16 vCPUs (AMD EPYC)."]}